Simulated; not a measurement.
{"title": "Diffusion of Co through TiSi, as an interstitial", "series": ["Co in silicides, between the sites", "Guests in TiSi, between the sites"], "method": "Plane-wave PAW DFT in our DFT code, in a neutral periodic cell of the ideal crystal, of fixed size, at 0 K, with no zero-point energy or spin–orbit coupling. The learned potential PET-MAD-S 1.6 proposed starting structures, and gives none of the values. r²SCAN relaxed them with quicker settings: a 2×2×2 k-mesh, a smearing of 0.2 eV, coarser grids, larger cores for a host's late metals, and plane waves that fade out around 390 eV. r²SCAN's energies are single points at those structures, on a 6×6×5 mesh (interpolated from a coarser one) with that cutoff at 510 eV and a search for lower electronic and magnetic states, and are extrapolated from a smearing of 0.1 eV to none. PBEsol, RPBE and optB86b-vdW gave single points on the coarse mesh, with spin only where r²SCAN has moments and with those structures stretched to each one's own lattice, and take r²SCAN's correction for the mesh.", "search": "The potential found 10 forms and tried 40 paths between them. r²SCAN then made 16 relaxations, screened the saddles that could matter by single points, and made 3 climbing-image elastic bands, from bent starts. No saddle's vibrations were calculated. The search lets the guest push out a host atom that stays near, but adds no other defect to the ideal crystal. This is diffusion through the perfect lattice, while in a real film grain boundaries are often much faster.", "definitions": "The migration barrier is the highest saddle of the lowest path found on which the guest can travel without end, over the defect's lowest form. The highest saddle over the guest's own element is the solution energy plus the barrier. The guest comes from hexagonal close-packed Co, whose atoms' moments, in μB, are 1.8 in r²SCAN, 1.6 in PBEsol, 1.6 in RPBE and 1.6 in optB86b-vdW. A relaxation volume is by how much the defect would swell the crystal at a fixed shape (which the bulk modulus also assumes), and directions are on the conventional cell's three axes.", "known_errors": "Interstitials' barriers in compounds haven't been checked against measurements. In tests, a final mesh 1.6 times as dense moved 9 barriers by 0.01 eV on average (0.4% of their size, and 0.03 eV at most), and 21 vacancies' formation energies by 0.03 eV on average (1.4% of their size, and 0.13 eV at most). Cells of twice the size moved 14 barriers by 0.09 eV on average (3.0% of their size, and 0.39 eV at most), and 12 vacancies' formation energies by 0.07 eV on average (2.3% of their size, and 0.29 eV at most). VASP in our DFT code's place moved 7 barriers by 0.01 eV on average (0.3% of their size, and 0.02 eV at most), and 4 vacancies' formation energies by 0.01 eV on average (0.3% of their size, and 0.02 eV at most). The search can miss a lower path or form. Of 53 routes that a test searched again, twice as hard and with other potentials, 4 ended with a saddle or a resting form over 0.1 eV lower, and 2 with one that much higher, by up to 23% of the barrier. ", "host": {"name": "TiSi", "structure": "FeB type", "space_group": "Pnma (62)", "r²SCAN lattice constants, Å": [6.507, 3.631, 4.99], "r²SCAN bulk modulus, GPa": 155, "supercell": "96 sites, at least 11.91 Å from their images", "formation energy, eV per atom": {"r²SCAN": -0.8, "PBEsol": -0.85, "RPBE": -0.74, "optB86b-vdW": -0.77}, "r²SCAN mean Bader charges, e": {"Ti": 1.26, "Si": -1.26}, "r²SCAN chemical potentials, in eV from the pure elements'": {"Ti-rich": {"Ti": 0.0, "Si": -1.61}, "Si-rich": {"Ti": -1.61, "Si": 0.0}}}, "values": {"migration barrier, eV": {"r²SCAN": 1.85, "PBEsol": 1.82, "RPBE": 1.77, "optB86b-vdW": 1.73}, "solution energy, eV": {"r²SCAN": 1.73, "PBEsol": 1.41, "RPBE": 1.48, "optB86b-vdW": 1.44}, "highest saddle over the guest's own element, eV": {"r²SCAN": 3.59, "PBEsol": 3.23, "RPBE": 3.25, "optB86b-vdW": 3.17}, "directions": "That barrier is for travel along [0 1 0] or any equivalent.", "migration barrier in all three dimensions, eV": {"r²SCAN": 2.13, "PBEsol": 2.13, "RPBE": 1.97, "optB86b-vdW": 2.01}, "agreement": "r²SCAN, PBEsol, RPBE and optB86b-vdW put the migration barrier from 1.73 to 1.85 eV, a spread of 6% of r²SCAN's value."}, "rates": {"about": "Each is log₁₀ of a rate in s⁻¹, as ν exp(−E/kT) with that functional's energy. ν is 4.9 THz, the frequency in a sine-shaped well of the limiting hop's r²SCAN height, length and mass. That leaves out the entropy and the number of equivalent hops, which can add two or more decades, and an error of 0.1 eV is 0.75 decades at 400 °C.", "one interstitial's passages over the highest saddle": {"100 °C": {"r²SCAN": -12.4, "PBEsol": -11.9, "RPBE": -11.2, "optB86b-vdW": -10.7}, "400 °C": {"r²SCAN": -1.2, "PBEsol": -0.9, "RPBE": -0.5, "optB86b-vdW": -0.3}, "800 °C": {"r²SCAN": 4.0, "PBEsol": 4.1, "RPBE": 4.4, "optB86b-vdW": 4.6}}}, "the lowest form, in r²SCAN": {"form": "The guest lies off the sites, 1.99 Å from the nearest.", "guest's nearest atoms' distances, Å": {"Ti": [2.24, 2.27, 2.28, 2.28], "Si": [2.3, 2.36, 2.37, 2.37]}, "guest's Bader charge, e": -1.05, "guest's Bader volume, Å³": 12.7, "guest's moment, μB": 0.0, "relaxation volume, Å³": 13.3, "atoms around the guest (x y z from it, Å)": "Ti -2.19 0.00 0.44; Ti 1.47 0.00 1.73; Ti 0.41 -2.01 -0.99; Ti 0.41 2.01 -0.99; Si -1.10 0.00 -2.02; Si 2.15 0.00 -0.98; Si -0.50 1.79 1.47; Si -0.50 -1.79 1.47; Si -1.10 0.00 2.98; Si 2.77 -1.85 0.44; Si 2.77 1.85 0.44"}, "the highest saddle, in r²SCAN": {"on a hop in which": "the guest moves 2.5 Å", "guest's nearest atoms' distances, Å": {"Ti": [2.01, 2.01], "Si": [2.14, 2.16]}, "guest's Bader charge, e": -1.2, "guest's Bader volume, Å³": 14.6, "guest's moment, μB": 0.0, "relaxation volume, Å³": 15.2, "atoms around the guest (x y z from it, Å)": "Ti -1.45 -1.13 -0.81; Ti 1.45 1.09 0.88; Si 0.30 0.95 -1.90; Si -0.30 -0.95 1.92; Ti 2.12 -0.89 -1.81; Ti -2.12 0.88 1.85; Ti -1.15 2.66 -0.61; Ti 1.14 -2.67 0.65; Si -3.02 0.89 -0.72; Si 3.02 -0.91 0.76; Si 0.29 -2.73 -1.78; Si -0.29 2.72 1.83; Si -0.31 -0.93 -3.26; Si 0.30 0.92 3.31"}, "path": {"about": "Energies here are r²SCAN's with the quicker settings, over form A, which is the lowest with the final ones. These hops can be repeated without end, and each round advances the guest by 1.82 Å along [0 1 0] on average.", "forms": {"A": {"energy, eV": 0.0, "form": "The guest lies off the sites, 1.99 Å from the nearest."}}, "hops": [{"from": "A", "to": "A", "in which": "the guest moves 2.5 Å", "top, eV": 1.85}]}, "run_times": ["r²SCAN relaxation of the perfect supercell, in our DFT code (96 atoms): 67 s on 16 vCPUs (AMD EPYC).", "r²SCAN single points at the full cutoff, on the fine mesh with a search for lower electronic states, and on the coarse mesh, in our DFT code, 4 runs (96 to 97 atoms): 30 to 38 s each on one H100.", "single points in PBEsol, RPBE, optB86b-vdW, in our DFT code, 2 runs (96 to 97 atoms): 10 to 25 s each on one H100.", "relaxations of a reference crystal or molecule in each functional, in our DFT code, 8 runs (2 to 8 atoms): 6 to 78 s each on 8 vCPUs (AMD EPYC).", "a search for forms and paths with the learned potential PET-MAD-S 1.6, which only proposes structures (97 atoms): 1,227 s on 8 vCPUs (AMD EPYC).", "a stretch of the search for the lowest path, which is many r²SCAN relaxations and elastic bands, in our DFT code (97 atoms): 113 s on one H100."]}